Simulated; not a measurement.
{"material": "Pm-3m PbTiO₃(100) on Fm-3m PbS(100)", "family": "junctions of semiconductors and insulators", "design": {"substrate": "PbS", "film": "PbTiO3 Pm-3m", "fit": 1}, "method": "One abrupt interface between two stoichiometric slabs in vacuum, at 0 K, with the film strained to the substrate. Indices are on the axes of each space group's standard setting. Each crystal was relaxed beforehand in r²SCAN+rVV10 in VASP. The learned potential PET-MAD ranked its faces and endings, and with D3 chose the arrangement, and but for magnetic metals and some other magnets set the film's thinning and inner displacements and each slab's far face, which DFT holds as they are. r²SCAN+rVV10 in our DFT code (PAW, 480 eV, dipole correction) relaxed up to 6 Å on each side of the interface, and the same atoms of each slab alone, for up to three pairs of endings. The values are those of the pair with the highest work of separation less the cost of its two cuts, which is the potential's less what the bare slabs gain in DFT. Band edges are those of the unstrained bulk crystals in HSE06, plus any spin–orbit shift, lined up by the atoms' potentials in each slab's middle, and followed to the interface along any field there. The spin–orbit shifts of PbS and PbTiO₃ are HSE06's own, on that build. They're how far the whole zone's edges move, against the mean potential, when the coupling is turned on.", "check_against_measurements": {"summary": "The valence offsets were compared with published measurements on 103 pairs, whatever face was measured, and the conduction offsets on 40, many of them derived from measured gaps. They were 0.91 and 0.93 eV off (root mean square). Half of the valence offsets were within 0.38 eV, but 19 missed by over 1 eV, and the worst by 3.9 eV. Sorted afterwards, those with a face that is said to be made neutral by a partly filled plane, or with a warning of a field, did no better than predicting no change, and those with a gap of over 6 eV were about 1.2 eV off. The work and the dipole are unchecked. About a fifth of the library was added after this comparison: most of its magnets, ordered alloys and semimetals, every crystal of over 24 atoms, and those with Pr, Nd or a noble gas.", "properties": {"valence offset": {"bar": "missed, with a mean error in a change of 0.92 eV, against a bar of 0.35 and 1.76 for predicting no change", "least_change_taken_as_resolved": "0.95 eV"}, "conduction offset": {"bar": "missed, with a mean error in a change of 0.70 eV, against a bar of 0.35 and 1.42 for predicting no change", "least_change_taken_as_resolved": "0.95 eV"}}}, "known_limit": "Our DFT code often warns that a k-mesh, which is shifted off Γ, lacks the crystal's symmetry. For 107 bulk crystals with that warning, the HSE06 gaps were within 0.1 eV of VASP's. Its effect on the slabs is untested.", "warnings": ["Nothing tests how far the two crystals would react in time, or whether this interface could be grown. Other faces, endings or oxygen contents can give very different values."], "caution": "Some of these results are doubtful; see the notes after them.", "substrate": {"formula": "PbS", "space_group": "Fm-3m", "lattice_lengths_A": [5.944, 5.944, 5.944], "face": "(100)", "cells_in_the_ending": 1, "outer_planes_before_relaxing": "PbS, PbS at 3.0 Å", "on_the_relaxed_bare_face": "each element's outermost atom lies at a depth of 0.0 Å for Pb and 0.0 Å for S", "hse06_gap_eV": 0.3, "r2scan_rvv10_gap_without_spin_orbit_coupling_eV": 0.59, "spin_orbit_coupling_included": true, "bare_ionisation_energy_eV": 4.4, "bare_electron_affinity_eV": 4.1}, "film": {"formula": "PbTiO3", "space_group": "Pm-3m", "lattice_lengths_A": [3.93, 3.93, 3.93], "face": "(100)", "cells_in_the_ending": 1, "outer_planes_before_relaxing": "TiO₂, PbO at 2.0 Å", "on_the_relaxed_bare_face": "each element's outermost atom lies at a depth of 0.0 Å for O, 0.3 Å for Ti and 2.0 Å for Pb", "note": "The lattice lengths are the unstrained crystal's, and the bare levels the strained film's.", "hse06_gap_eV": 2.69, "r2scan_rvv10_gap_without_spin_orbit_coupling_eV": 1.91, "spin_orbit_coupling_included": true, "bare_ionisation_energy_eV": 6.57, "bare_electron_affinity_eV": 3.88}, "fit": "5 cells of PbTiO₃(100) on 4 of PbS(100), with [02-1] along [011], in 70.7 Å² and 189 atoms; the film is strained by −4.3% and −4.3% in the plane and +4.0% along its normal", "values": {"valence_offset_eV": -1.68, "conduction_offset_eV": 0.71, "work_of_separation_J_per_m2": 0.64, "shortest_distance_across_A": 2.39, "interface_dipole_eV": 0.49, "alignment": "straddling (type I), with the lower conduction edge in PbS and the higher valence edge in PbS"}, "standard_errors": {}, "definitions": {"valence_offset_eV": "The film's valence edge less the substrate's.", "conduction_offset_eV": "The film's conduction edge less the substrate's.", "work_of_separation_J_per_m2": "The energy to part the interface into two relaxed slabs, with the film still strained.", "shortest_distance_across_A": "The shortest distance between an atom of the substrate and one of the film.", "interface_dipole_eV": "How far joining raises the film's levels against the substrate's, from where a common vacuum level puts them."}, "search": ["the learned potential PET-MAD, with D3's dispersion, relaxed 32 placings of 2 pairs of endings, and has a work of separation of 0.62 J/m² for this one", "PbS ends, before relaxing and in one cell of its face, in PbS, PbS at 3.0 Å", "PbTiO₃ ends, before relaxing and in one cell of its face, in TiO₂, PbO at 2.0 Å"], "other_endings": ["in the same DFT with PbTiO₃ ending in PbO, TiO₂ at 2.0 Å, which ranks 0.10 J/m² behind: valence offset −1.21 eV, conduction offset +1.18 eV, dipole −0.68 eV and work of separation 0.55 J/m², with a bare ionisation energy of 4.93 eV for PbTiO₃ and O–Pb nearest across (its joined cell's furthest atom, of O, moved 0.84 Å; less sure, for the start of a reaction or of mixing)"], "bonding": "shortest distance across 2.39 Å (Ti–S, the film's atom first); contacts within 1.17 times their covalent radii and 0.7 Å of both atoms' shortest: Ti–S 1.4 per nm² at 2.39 Å, Ti–Pb 4.2 per nm² at 3.29–3.51 Å", "structure": {"cell_A": [[8.407, 0.0, 0.0], [0.0, 8.407, 0.0], [0.0, 0.0, 56.0]], "symbols": "Pb S Pb S Pb S Pb S Pb S Pb S Pb S Pb S Pb S Pb S Pb S Pb S Pb S Pb S Pb S Pb S Pb S Pb S Pb S Pb S Pb S Pb S Pb S Pb S Pb S Pb S Pb S Pb S Pb S Pb S Pb S Pb S Pb O Ti O O Pb O Ti O O Pb O Ti O O Pb O Ti O O Pb O Ti O O Pb O Ti O O Pb O Ti O O Pb O Ti O O Pb O Ti O O Pb O Ti O O Pb O Ti O O Pb O Ti O O Pb O Ti O O Pb O Ti O O Pb O Ti O O Pb O Ti O O Pb O Ti O O Pb O Ti O O Pb O Ti O O Pb O Ti O O Pb O Ti O O Pb O Ti O O Pb O Ti O O Pb O Ti O O Pb O Ti O O", "substrate_atoms": 64, "positions_from_the_learned_potential_A": [[2.11, 2.1, 7.0], [0.01, 0.01, 7.04], [0.0, 8.4, 9.82], [2.11, 2.1, 9.77], [2.1, 2.1, 12.93], [0.0, 0.0, 12.93], [0.0, 0.0, 15.9], [2.1, 2.1, 15.9], [2.1, 2.1, 18.87], [0.0, 0.0, 18.87], [0.0, 0.0, 21.84], [2.1, 2.1, 21.84], [2.1, 2.11, 24.9], [8.38, 8.4, 24.97], [0.19, 0.12, 27.79], [1.99, 2.13, 27.65], [2.11, 6.31, 7.0], [0.01, 4.21, 7.04], [0.0, 4.2, 9.82], [2.11, 6.3, 9.77], [2.1, 6.3, 12.93], [0.0, 4.2, 12.93], [0.0, 4.2, 15.9], [2.1, 6.3, 15.9], [2.1, 6.3, 18.87], [0.0, 4.2, 18.87], [0.0, 4.2, 21.84], [2.1, 6.3, 21.84], [2.12, 6.3, 24.85], [8.39, 4.22, 24.9], [0.03, 4.29, 27.83], [2.24, 6.34, 27.57], [6.31, 2.1, 7.0], [4.21, 0.01, 7.04], [4.21, 8.4, 9.82], [6.31, 2.1, 9.77], [6.3, 2.1, 12.93], [4.2, 0.0, 12.93], [4.2, 0.0, 15.9], [6.3, 2.1, 15.9], [6.3, 2.1, 18.87], [4.2, 0.0, 18.87], [4.2, 0.0, 21.84], [6.3, 2.1, 21.84], [6.3, 2.11, 24.81], [4.23, 0.02, 24.86], [4.27, 8.19, 27.82], [6.52, 2.2, 27.94], [6.31, 6.31, 7.0], [4.21, 4.21, 7.04], [4.21, 4.2, 9.82], [6.31, 6.3, 9.77], [6.3, 6.3, 12.93], [4.2, 4.2, 12.93], [4.2, 4.2, 15.9], [6.3, 6.3, 15.9], [6.3, 6.3, 18.87], [4.2, 4.2, 18.87], [4.2, 4.2, 21.84], [6.3, 6.3, 21.84], [6.26, 6.27, 24.93], [4.21, 4.17, 24.85], [4.1, 4.17, 27.91], [6.11, 6.18, 27.77], [7.96, 5.07, 49.0], [6.73, 2.4, 48.97], [6.88, 2.45, 47.04], [0.05, 3.29, 46.98], [5.84, 4.06, 47.05], [7.78, 4.97, 44.92], [6.76, 2.43, 44.94], [6.81, 2.43, 42.92], [0.09, 3.28, 42.92], [5.97, 4.12, 42.92], [7.65, 4.96, 40.87], [6.81, 2.43, 40.87], [6.81, 2.43, 38.83], [0.09, 3.28, 38.83], [5.97, 4.12, 38.83], [7.65, 4.96, 36.79], [6.81, 2.43, 36.79], [6.81, 2.44, 34.74], [0.09, 3.28, 34.78], [5.94, 4.11, 34.76], [7.56, 4.86, 32.49], [6.85, 2.44, 32.76], [6.79, 2.39, 30.32], [0.11, 3.28, 30.46], [5.99, 4.1, 30.67], [1.24, 1.71, 49.0], [0.0, 7.44, 48.97], [0.15, 7.5, 47.04], [1.73, 8.34, 46.98], [7.53, 0.7, 47.05], [1.05, 1.61, 44.92], [0.04, 7.47, 44.94], [0.09, 7.48, 42.92], [1.77, 8.32, 42.92], [7.65, 0.75, 42.92], [0.93, 1.59, 40.87], [0.09, 7.48, 40.87], [0.09, 7.48, 38.83], [1.77, 8.32, 38.83], [7.65, 0.75, 38.83], [0.93, 1.59, 36.79], [0.09, 7.48, 36.79], [0.07, 7.48, 34.82], [1.78, 8.29, 34.79], [7.67, 0.75, 34.79], [0.8, 1.68, 32.62], [0.17, 7.52, 32.74], [0.16, 7.44, 30.91], [1.74, 8.34, 30.46], [7.65, 0.76, 30.69], [4.6, 3.39, 49.0], [3.36, 0.71, 48.97], [3.51, 0.77, 47.04], [5.09, 1.61, 46.98], [2.48, 2.38, 47.05], [4.41, 3.29, 44.92], [3.4, 0.75, 44.94], [3.45, 0.75, 42.92], [5.13, 1.59, 42.92], [2.61, 2.43, 42.92], [4.29, 3.28, 40.87], [3.45, 0.75, 40.87], [3.45, 0.75, 38.83], [5.13, 1.59, 38.83], [2.61, 2.43, 38.83], [4.29, 3.28, 36.79], [3.45, 0.75, 36.79], [3.45, 0.78, 34.82], [5.13, 1.56, 34.76], [2.6, 2.42, 34.74], [4.44, 3.25, 32.49], [3.43, 0.62, 32.72], [3.35, 0.72, 30.89], [5.12, 1.58, 30.74], [2.62, 2.42, 30.79], [6.28, 0.03, 49.0], [5.04, 5.76, 48.97], [5.19, 5.82, 47.04], [6.77, 6.66, 46.98], [4.16, 7.42, 47.05], [6.09, 8.33, 44.92], [5.08, 5.79, 44.94], [5.13, 5.8, 42.92], [6.81, 6.64, 42.92], [4.29, 7.48, 42.92], [5.97, 8.32, 40.87], [5.13, 5.8, 40.87], [5.13, 5.8, 38.83], [6.81, 6.64, 38.83], [4.29, 7.48, 38.83], [5.97, 8.32, 36.79], [5.13, 5.8, 36.79], [5.15, 5.8, 34.83], [6.8, 6.63, 34.72], [4.25, 7.45, 34.76], [6.03, 0.04, 32.54], [5.01, 5.8, 32.6], [5.11, 5.89, 30.74], [6.82, 6.66, 30.79], [4.28, 7.5, 30.38], [2.92, 6.76, 49.0], [1.68, 4.08, 48.97], [1.83, 4.14, 47.04], [3.41, 4.97, 46.98], [0.8, 5.74, 47.05], [2.73, 6.65, 44.92], [1.72, 4.11, 44.94], [1.77, 4.12, 42.92], [3.45, 4.96, 42.92], [0.93, 5.8, 42.92], [2.61, 6.64, 40.87], [1.77, 4.12, 40.87], [1.77, 4.12, 38.83], [3.45, 4.96, 38.83], [0.93, 5.8, 38.83], [2.61, 6.64, 36.79], [1.77, 4.12, 36.79], [1.76, 4.11, 34.82], [3.44, 4.97, 34.73], [0.94, 5.8, 34.77], [2.64, 6.61, 32.95], [1.75, 4.16, 32.68], [1.81, 4.14, 30.84], [3.47, 4.87, 30.33], [0.9, 5.78, 30.59]], "relaxed_positions_A": [[2.11, 2.1, 7.0], [0.01, 0.01, 7.04], [0.0, 8.4, 9.82], [2.11, 2.1, 9.77], [2.1, 2.1, 12.93], [0.0, 0.0, 12.93], [0.0, 0.0, 15.9], [2.1, 2.1, 15.9], [2.1, 2.1, 18.87], [0.0, 0.0, 18.87], [0.0, 0.0, 21.84], [2.1, 2.1, 21.84], [2.11, 2.12, 24.87], [8.39, 8.41, 24.97], [0.2, 0.12, 27.78], [2.0, 2.14, 27.64], [2.11, 6.31, 7.0], [0.01, 4.21, 7.04], [0.0, 4.2, 9.82], [2.11, 6.3, 9.77], [2.1, 6.3, 12.93], [0.0, 4.2, 12.93], [0.0, 4.2, 15.9], [2.1, 6.3, 15.9], [2.1, 6.3, 18.87], [0.0, 4.2, 18.87], [0.0, 4.2, 21.84], [2.1, 6.3, 21.84], [2.12, 6.31, 24.83], [8.4, 4.23, 24.91], [0.04, 4.31, 27.79], [2.25, 6.35, 27.57], [6.31, 2.1, 7.0], [4.21, 0.01, 7.04], [4.21, 8.4, 9.82], [6.31, 2.1, 9.77], [6.3, 2.1, 12.93], [4.2, 0.0, 12.93], [4.2, 0.0, 15.9], [6.3, 2.1, 15.9], [6.3, 2.1, 18.87], [4.2, 0.0, 18.87], [4.2, 0.0, 21.84], [6.3, 2.1, 21.84], [6.31, 2.12, 24.77], [4.25, 0.03, 24.89], [4.27, 8.22, 27.79], [6.53, 2.2, 27.93], [6.31, 6.31, 7.0], [4.21, 4.21, 7.04], [4.21, 4.2, 9.82], [6.31, 6.3, 9.77], [6.3, 6.3, 12.93], [4.2, 4.2, 12.93], [4.2, 4.2, 15.9], [6.3, 6.3, 15.9], [6.3, 6.3, 18.87], [4.2, 4.2, 18.87], [4.2, 4.2, 21.84], [6.3, 6.3, 21.84], [6.28, 6.29, 24.9], [4.21, 4.17, 24.86], [4.13, 4.19, 27.85], [6.12, 6.21, 27.77], [7.96, 5.07, 49.01], [6.72, 2.39, 48.98], [6.87, 2.45, 47.05], [0.05, 3.29, 46.98], [5.84, 4.06, 47.06], [7.77, 4.97, 44.93], [6.76, 2.42, 44.95], [6.81, 2.43, 42.93], [0.08, 3.27, 42.93], [5.97, 4.11, 42.93], [7.65, 4.95, 40.88], [6.81, 2.43, 40.88], [6.81, 2.43, 38.84], [0.08, 3.27, 38.84], [5.97, 4.11, 38.84], [7.65, 4.95, 36.8], [6.81, 2.43, 36.8], [6.81, 2.44, 34.72], [0.09, 3.28, 34.79], [5.94, 4.11, 34.78], [7.56, 4.86, 32.46], [6.84, 2.44, 32.78], [6.78, 2.39, 30.3], [0.1, 3.27, 30.5], [5.98, 4.09, 30.66], [1.24, 1.71, 49.01], [-0.0, 7.43, 48.98], [0.15, 7.49, 47.05], [1.73, 8.33, 46.98], [7.52, 0.69, 47.06], [1.05, 1.6, 44.93], [0.03, 7.47, 44.95], [0.08, 7.47, 42.93], [1.77, 8.31, 42.93], [7.65, 0.75, 42.93], [0.92, 1.59, 40.88], [0.08, 7.47, 40.88], [0.08, 7.47, 38.84], [1.77, 8.31, 38.84], [7.65, 0.75, 38.84], [0.92, 1.59, 36.8], [0.08, 7.47, 36.8], [0.07, 7.48, 34.81], [1.78, 8.29, 34.8], [7.67, 0.75, 34.8], [0.8, 1.67, 32.57], [0.17, 7.52, 32.73], [0.15, 7.44, 30.89], [1.74, 8.34, 30.45], [7.64, 0.75, 30.68], [4.6, 3.39, 49.01], [3.36, 0.71, 48.98], [3.51, 0.77, 47.05], [5.09, 1.61, 46.98], [2.48, 2.37, 47.06], [4.41, 3.29, 44.93], [3.4, 0.74, 44.95], [3.45, 0.75, 42.93], [5.13, 1.59, 42.93], [2.61, 2.43, 42.93], [4.29, 3.27, 40.88], [3.45, 0.75, 40.88], [3.45, 0.75, 38.84], [5.13, 1.59, 38.84], [2.61, 2.43, 38.84], [4.29, 3.27, 36.8], [3.45, 0.75, 36.8], [3.45, 0.77, 34.81], [5.13, 1.56, 34.78], [2.6, 2.42, 34.73], [4.42, 3.24, 32.48], [3.42, 0.63, 32.71], [3.36, 0.72, 30.87], [5.12, 1.57, 30.74], [2.62, 2.42, 30.8], [6.28, 0.03, 49.01], [5.04, 5.75, 48.98], [5.19, 5.81, 47.05], [6.77, 6.65, 46.98], [4.16, 7.42, 47.06], [6.09, 8.33, 44.93], [5.08, 5.79, 44.95], [5.13, 5.79, 42.93], [6.81, 6.63, 42.93], [4.29, 7.47, 42.93], [5.97, 8.31, 40.88], [5.13, 5.79, 40.88], [5.13, 5.79, 38.84], [6.81, 6.63, 38.84], [4.29, 7.47, 38.84], [5.97, 8.31, 36.8], [5.13, 5.79, 36.8], [5.15, 5.79, 34.82], [6.8, 6.63, 34.71], [4.26, 7.45, 34.76], [6.02, 0.01, 32.52], [5.01, 5.79, 32.61], [5.11, 5.87, 30.73], [6.82, 6.66, 30.81], [4.28, 7.49, 30.41], [2.92, 6.75, 49.01], [1.68, 4.07, 48.98], [1.83, 4.13, 47.05], [3.41, 4.97, 46.98], [0.8, 5.74, 47.06], [2.73, 6.65, 44.93], [1.71, 4.11, 44.95], [1.77, 4.11, 42.93], [3.45, 4.95, 42.93], [0.92, 5.79, 42.93], [2.61, 6.63, 40.88], [1.77, 4.11, 40.88], [1.77, 4.11, 38.84], [3.45, 4.95, 38.84], [0.92, 5.79, 38.84], [2.61, 6.63, 36.8], [1.77, 4.11, 36.8], [1.76, 4.1, 34.82], [3.43, 4.97, 34.74], [0.94, 5.8, 34.77], [2.63, 6.61, 32.93], [1.75, 4.17, 32.67], [1.81, 4.14, 30.82], [3.47, 4.88, 30.34], [0.89, 5.78, 30.58]], "largest_force_eV_per_A": 0.078}, "notes_on_the_results": {"warnings": ["Spin–orbit coupling may close or invert PbS's gap, so its edges may be out by a few tenths of an eV.", "In the slab of PbTiO₃, the elements' potentials have shifted from the bulk's by amounts that differ by 0.49 eV, and their mean places its edges.", "The comparison with measurements had no search of the whole zone, and took every spin–orbit shift from r²SCAN, so it doesn't test how the edges of PbS and PbTiO₃ are found here."]}, "run_times": ["structure search with the learned potential PET-MAD and D3 (189 atoms): 719 s on 16 vCPUs (AMD EPYC).", "r²SCAN+rVV10 potentials and edges of a bulk crystal in our DFT code, 2 runs (2 to 5 atoms): 5 to 7 s each on 16 vCPUs (AMD EPYC).", "HSE06 band edges of a bulk crystal in our DFT code, 2 runs (2 to 5 atoms): 5 to 8 s each on 16 vCPUs (AMD EPYC).", "r²SCAN+rVV10 relaxation of a slab in our DFT code, 5 runs (64 to 189 atoms): 20 to 626 s each on 16 vCPUs (AMD EPYC, Intel Xeon).", "r²SCAN+rVV10 single point of a slab in our DFT code, 2 runs (189 atoms): 471 to 564 s each on 60 vCPUs (Intel Xeon).", "r²SCAN+rVV10 single point of a slab in our DFT code, 3 runs (64 to 125 atoms): 45 to 290 s each on 16 vCPUs (AMD EPYC, Intel Xeon).", "HSE06 band edges of PbS, at listed points and over the zone, in our DFT code (2 atoms): 9 s on 16 vCPUs (AMD EPYC).", "HSE06 band edges of PbS over the zone, without and with spin–orbit coupling, each started from r²SCAN, in our DFT code (2 atoms): 54 s on 16 vCPUs (Intel Xeon).", "HSE06 band edges of PbTiO₃, at listed points and over the zone, in our DFT code (5 atoms): 7 s on 16 vCPUs (AMD EPYC).", "HSE06 band edges of PbTiO₃ over the zone, without and with spin–orbit coupling, each started from r²SCAN, in our DFT code (5 atoms): 71 s on 16 vCPUs (Intel Xeon)."]}